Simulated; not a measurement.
{"series": "Paramagnetic Zn on a site of a group-IV crystal, at the charge -1, with S = 1/2", "what_changes": "the host or the site, and with them perhaps the atom that holds the spin", "about": "These values are gathered from the members' own records, and the series may have further members that aren't given here. A pair of members is compared in the methods that have both. The methods disagree on it if two put it in opposite orders, each by more than any stated margin, and it's otherwise too close to tell if one is within that margin. Signs are counted likewise. A percentage is null where the mean size is within the margin. Agreement between methods doesn't show that they're right.", "quantities": [{"quantity": "the isotropic hyperfine coupling of ⁶⁷Zn, in MHz", "methods_and_checks": ["These are calculated by DFT in VASP, in HSE06, a dielectric-dependent PBE0, r²SCAN and PBEsol, all at HSE06's static structure, with no spin–orbit coupling. Even in the hybrids, a small isotropic part can be off by tens of per cent or more for that reason, as each record's tests on radicals show. Each cell has one k-point. For the same spin density a coupling goes as 1/S. Against measured couplings, HSE06's median error in size was 7% for nuclei other than transition-metal guests' own, which passed our check, and 39% for those, which missed it: d³ and d⁵ ions were too small, and the d⁷ and d⁸ ions of Co, Ni and Cu too large."], "members": [{"member": "Zn_C(-1) in diamond", "note": "The a of Zn is rough here, as it leaves out the core's polarisation. VASP's term for that is 107% of it in PBEsol.", "HSE06": -36.4}, {"member": "Zn_Si(-1) in 3C-SiC", "note": "its own record has a further note", "HSE06": -36.8, "DD-PBE0": -30.8, "r²SCAN": -34.1, "PBEsol": -11.3}, {"member": "Zn_Si(-1) in 4H-SiC", "note": "on the hexagonal site of Si", "HSE06": -36.9, "DD-PBE0": -30.3, "r²SCAN": -33.1, "PBEsol": -12.5}, {"member": "Zn_Si(-1) in SiGe, ordered as zinc blende (the real alloy is random)", "note": "its spin is spread widely", "HSE06": -12.1, "DD-PBE0": -6.38, "r²SCAN": -9.27, "PBEsol": -1.47}, {"member": "Zn_Si(-1) in silicon", "note": "its one k-point may be rough", "HSE06": -15.5, "DD-PBE0": -9.53, "r²SCAN": -11.3, "PBEsol": -1.38}]}, {"quantity": "the net spin in the space that is nearer to the guest than to any other atom, in electrons", "methods_and_checks": ["These are calculated by DFT in VASP, in HSE06, a dielectric-dependent PBE0, r²SCAN and PBEsol, all at HSE06's static structure, with no spin–orbit coupling. Even in the hybrids, a small isotropic part can be off by tens of per cent or more for that reason, as each record's tests on radicals show. Each cell has one k-point. For the same spin density a coupling goes as 1/S. Against measured couplings, HSE06's median error in size was 7% for nuclei other than transition-metal guests' own, which passed our check, and 39% for those, which missed it: d³ and d⁵ ions were too small, and the d⁷ and d⁸ ions of Co, Ni and Cu too large."], "members": [{"member": "Zn_C(-1) in diamond", "HSE06": 0.134, "DD-PBE0": 0.137, "r²SCAN": 0.135, "PBEsol": 0.141}, {"member": "Zn_Si(-1) in 3C-SiC", "note": "its own record has a further note", "HSE06": 0.075, "DD-PBE0": 0.077, "r²SCAN": 0.076, "PBEsol": 0.078}, {"member": "Zn_Si(-1) in 4H-SiC", "note": "on the hexagonal site of Si", "HSE06": 0.075, "DD-PBE0": 0.077, "r²SCAN": 0.077, "PBEsol": 0.078}, {"member": "Zn_Si(-1) in SiGe, ordered as zinc blende (the real alloy is random)", "note": "its spin is spread widely", "HSE06": 0.095, "DD-PBE0": 0.075, "r²SCAN": 0.077, "PBEsol": 0.061}, {"member": "Zn_Si(-1) in silicon", "note": "its one k-point may be rough", "HSE06": 0.129, "DD-PBE0": 0.114, "r²SCAN": 0.114, "PBEsol": 0.095}], "agreement": {"margin": 0.02, "all methods": {"on_each_member's_sign": {"agree": 5, "disagree": 0}, "on_each_pair's_order": {"agree": 4, "disagree": 0, "too_close_to_tell": 6}}, "DD-PBE0 against HSE06": {"on_each_member's_sign": {"agree": 5, "disagree": 0}, "on_each_pair's_order": {"agree": 6, "disagree": 0, "too_close_to_tell": 4}, "mean_difference": -0.0056, "mean_absolute_difference_as_percent_of_the_mean_size": 8.3, "mean_absolute_difference_in_changes_between_members_as_percent_of_their_mean_size": 36.6}, "r²SCAN against HSE06": {"on_each_member's_sign": {"agree": 5, "disagree": 0}, "on_each_pair's_order": {"agree": 6, "disagree": 0, "too_close_to_tell": 4}, "mean_difference": -0.0058, "mean_absolute_difference_as_percent_of_the_mean_size": 7.3, "mean_absolute_difference_in_changes_between_members_as_percent_of_their_mean_size": 32.6}, "PBEsol against HSE06": {"on_each_member's_sign": {"agree": 5, "disagree": 0}, "on_each_pair's_order": {"agree": 4, "disagree": 0, "too_close_to_tell": 6}, "mean_difference": -0.011, "mean_absolute_difference_as_percent_of_the_mean_size": 15.9, "mean_absolute_difference_in_changes_between_members_as_percent_of_their_mean_size": 69.2}}}]}